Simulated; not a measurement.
{"reaction": "WH2Cp2 + Si2Cl6 → WH(SiCl3)Cp2 + SiHCl3", "what": "Silylation in the gas: H on W changes places with SiCl3 on the Si of Si2Cl6.", "abbreviations": {"Cp": "cyclopentadienyl, C5H5"}, "about": "One reaction of two uncharged molecules in the gas. The first is a precursor for atomic layer or chemical vapour deposition, a fragment of one or the product of its earlier exchanges, and the other a co-reactant, etchant, by-product or radical that it may meet. Such reactions run where doses overlap, and are only analogues of those on a surface. The reaction was listed by rule, so the same pair may react faster in another way, and its molecules may never have been made. Each is taken as a monomer, though some, such as BH3 and many of Al's, dimerise. Formulas show which atoms are joined, and no multiple bonds.", "method": {"program": "PySCF 2.15.1, in Gaussian basis sets with density fitting. Elements beyond Kr have scalar-relativistic core potentials, and lighter ones no relativity.", "search": "The learned potential OrbMol-v2 searched each molecule's shapes, conformers and spins. It sought the path from random guesses with the bonds half made, and by drawing the free molecules together, and followed each saddle down on both sides. Isomers of one complex are taken to interconvert freely.", "structures": "The lowest few forms of each molecule and the lowest path's saddles were relaxed in ωB97X-D3(BJ), in def2-TZVP with def2-SVP on C and H. So were that path's intermediates, and the reactants' complex and the deepest one where the potential binds them by over 34 kJ/mol, in one whole spin. That functional also gave the harmonic vibrations (by finite differences), the dipoles, the Mayer bond orders and the Hirshfeld charges, whose free atoms are spherical, spin-restricted Hartree–Fock ones.", "energies": "Single points on those structures in def2-TZVPD, with no counterpoise correction. ωB97M-V is the main method, and each molecule has the spin that is lowest in it. Open shells are unrestricted, and so is a singlet saddle, pair's complex or molecule with a partly filled d shell, where ωB97X-D3(BJ) finds that lower. Those states were tested for stability only in that functional, from which the others start. The d⁰ molecules of Cr, Ru and Os were tested too, unless a doubt says otherwise, but are taken as open shells only where all four functionals prefer that by 8 kJ/mol or more, since exact exchange favours it. Other singlet molecules are restricted and untested. r²SCAN has no exact exchange, and usually puts barriers too low. Spin–orbit coupling is left out, but for the levels of free O, OH and halogen atoms, which are from separate first-order PBE0 runs in our DFT code.", "thermal_terms": "Ideal gases at 1 bar, of rigid rotors with unscaled harmonic vibrations, each in one conformer. The entropy of modes under about 100 cm⁻¹ is damped by Grimme's formula. All the methods share these terms.", "rates": "Transition-state theory from the free reactants over each saddle, with Eckart's tunnelling. That is in series with their meeting, as hard spheres 5 Å across, and with the products' parting, by detailed balance with such a meeting (or for a single product, with its falling apart at kT/h). They're forward rates, in the limit of high pressure, with any complex in a steady state. An error of 10 kJ/mol changes one eightfold at 300 °C. The shared entropies' error can be tenfold too, and isn't in the spread."}, "known_errors": ["Against measurements on small molecules, ωB97M-V missed three of our five marks. Its reaction enthalpies are off by 7 kJ/mol on average (8%) in 27 cases with no transition metal, which passed, and by 20 (24%) in 14 with one, which missed. Its 16 rates of abstraction are off threefold on average, which passed. Its 12 other rates are off twentyfold, and their changes between like cases by 106%, which missed. The worst are its only two of transition metals: Ti(NMe2)4 with NH3 is ten million times too slow, for no known reason, and Fe(CO)4 with H2, which changes spin, 20,000 times too fast. Its 20 activation energies are off by 7 kJ/mol (42%), which missed. In that order CCSD(T), which lacks that Ti case, is off by 6%, 16%, elevenfold, eightfold and 21%. Four more cases have no calculated rate. Nearly all the rates are of silanes and germanes, and none is of Mo, W, Ru, Rh or Ir, nor of an exchange between centres, a silylation, an addition to an oxo or a transfer of O.", "In 47 random cases with a rate, most of them small, a separate search from other random starts gave one over ten times higher in 1 (2%), by 300,000 times, and over ten times lower in 2.", "DFT refines only the potential's lowest saddle for a stage, unless that fails. "], "molecules": {"WH2Cp2": {"spin": "singlet", "reacting_bonds": ["W–H 1.70 Å, order 0.90"], "charges_e": ["W +0.17"], "dipole_D": 1.55, "symmetry_number": 2}, "Si2Cl6": {"spin": "singlet", "reacting_bonds": ["Si–Si 2.31 Å, order 0.90"], "charges_e": ["Si +0.24"], "dipole_D": 0.0, "symmetry_number": 6}, "WH(SiCl3)Cp2": {"spin": "singlet", "reacting_bonds": ["W–Si 2.47 Å, order 0.98"], "charges_e": ["W +0.15"], "dipole_D": 7.06, "symmetry_number": 1}, "SiHCl3": {"spin": "singlet", "reacting_bonds": ["Si–H 1.47 Å, order 0.94"], "charges_e": ["Si +0.35"], "dipole_D": 0.83, "symmetry_number": 3}}, "reaction_enthalpy_at_298_K_kJ_mol": {"ωB97M-V": -92.6, "PW6B95-D3(BJ)": -90.5, "PBE0-D3(BJ)": -79.2, "r²SCAN-D4": -69.9, "range": "22.7 kJ/mol, 27% of their mean size", "signs": "agree"}, "of_which_zero_point_kJ_mol": 3.6, "reaction_entropy_at_298_K_J_mol_K": -2.1, "ωB97M-V_reaction_free_energy_at_1_bar_kJ_mol": {"100 °C": -92.3, "200 °C": -92.7, "300 °C": -93.3, "400 °C": -94.0}, "paths": [{"whole_spin": "singlet", "tries": 256, "path": "The lowest found. A lower one may exist.", "stages": [{"saddle_between": "the reactants' complex and the products' complex, by descents on the potential, whose saddle is like this one", "imaginary_mode_cm-1": "137i", "enthalpy_over_the_free_reactants_at_298_K_kJ_mol": {"ωB97M-V": 73.1, "PW6B95-D3(BJ)": 56.2, "PBE0-D3(BJ)": 60.3, "r²SCAN-D4": 80.4, "range": "24.2 kJ/mol, 36% of their mean size", "signs": "agree"}, "of_which_zero_point_kJ_mol": 4.1, "entropy_at_298_K_J_mol_K": -197.1, "parting": ["W–H 1.72 Å, order 0.52", "Si–Si 2.99 Å, order 0.46"], "forming": ["W–Si 2.57 Å, order 0.85", "Si–H 2.18 Å, order 0.20"], "other_bonds_between_the_two": ["H–Si 1.93 Å, order 0.14"], "charge_on_the_first_reactants_atoms_e": 0.69, "structure_Å": "W 0.00 0.00 0.00; C 0.49 -0.04 -2.25; H -0.27 -0.29 -2.99; C 1.37 -0.97 -1.60; H 1.39 -2.05 -1.75; C 2.21 -0.24 -0.72; H 2.99 -0.65 -0.08; C 1.83 1.13 -0.80; H 2.29 1.94 -0.23; C 0.79 1.26 -1.77; H 0.34 2.18 -2.12; C -1.93 -1.18 -0.44; H -2.32 -1.26 -1.45; C -2.25 -0.17 0.50; H -2.98 0.63 0.35; C -1.50 -0.42 1.69; H -1.51 0.18 2.60; C -0.75 -1.62 1.50; H -0.10 -2.08 2.24; C -1.00 -2.08 0.18; H -0.57 -2.97 -0.27; H 0.37 1.16 1.22; H 1.08 -0.37 1.22; Cl -2.19 2.59 -1.32; Si -0.85 2.39 0.36; Cl -2.26 2.81 1.81; Cl 0.33 4.02 -0.12; Si 0.88 2.57 2.80; Cl 2.96 2.22 2.42; Cl 0.50 1.06 4.26; Cl 0.90 4.32 3.93"}], "lowest_complexes_found": [{"what": "the products' complex", "enthalpy_over_the_free_reactants_at_298_K_kJ_mol": {"ωB97M-V": -118.3, "PW6B95-D3(BJ)": -117.9, "PBE0-D3(BJ)": -105.1, "r²SCAN-D4": -89.4, "range": "28.9 kJ/mol, 27% of their mean size", "signs": "agree"}, "entropy_at_298_K_J_mol_K": -170.0, "parting": ["W–H 4.00 Å, order 0.00", "Si–Si 4.58 Å, order 0.00"], "forming": ["W–Si 2.47 Å, order 1.00", "Si–H 1.46 Å, order 0.94"], "charge_on_the_first_reactants_atoms_e": 0.23}, {"what": "the reactants' complex", "enthalpy_over_the_free_reactants_at_298_K_kJ_mol": {"ωB97M-V": -26.2, "PW6B95-D3(BJ)": -28.9, "PBE0-D3(BJ)": -22.0, "r²SCAN-D4": -13.6, "range": "15.3 kJ/mol, 67% of their mean size", "signs": "agree"}, "entropy_at_298_K_J_mol_K": -175.0, "parting": ["W–H 1.72 Å, order 0.85", "Si–Si 2.34 Å, order 0.89"], "forming": ["W–Si 4.46 Å, order 0.00", "Si–H 2.93 Å, order 0.03"], "charge_on_the_first_reactants_atoms_e": -0.03}]}], "rates": {"°C": [100, 200, 300, 400], "log10_rate_constant_cm3_per_molecule_and_s": {"ωB97M-V": [-27.0, -24.7, -23.2, -22.1], "PW6B95-D3(BJ)": [-24.6, -22.8, -21.6, -20.8], "PBE0-D3(BJ)": [-25.2, -23.3, -22.0, -21.1], "r²SCAN-D4": [-28.0, -25.5, -23.8, -22.7], "range": [3.4, 2.7, 2.2, 1.9]}, "ωB97M-V_log10_chance_per_collision": [-17.3, -15.0, -13.5, -12.5], "ωB97M-V_limited_at_300_°C_by": "a saddle", "ωB97M-V_tunnelling_factor_at_the_highest_saddle": [1.0, 1.0, 1.0, 1.0]}, "doubts": ["Some of these results are doubtful; see the notes after them."], "notes_on_the_results": {"doubts": ["On the potential the singlet saddle's descent towards the reactants stops in a strained form, about 35 kJ/mol over them. The way between the two wasn't sought, so the barrier may be higher."]}, "run_times": ["search over shapes, conformers and spins, with the learned potential OrbMol-v2, 3 runs (5 to 23 atoms): 15 to 240 s each on 4 vCPUs (AMD EPYC).", "ωB97X-D3(BJ) relaxations and vibrations, and single points in four functionals, in PySCF, 3 runs (5 to 23 atoms): 83 to 2,770 s each on 8 vCPUs (AMD EPYC, Intel Xeon).", "search over shapes, conformers and spins, with the learned potential OrbMol-v2 (26 atoms): 207 s on 16 vCPUs (AMD EPYC).", "ωB97X-D3(BJ) relaxations and vibrations, and single points in four functionals, in PySCF (26 atoms): 8,986 s on 16 vCPUs (AMD EPYC).", "search for a reaction's path, with the learned potential OrbMol-v2, 2 runs (31 atoms): 2,128 to 2,872 s each on 16 vCPUs (AMD EPYC).", "ωB97X-D3(BJ) saddle search and vibrations, and single points in four functionals, in PySCF (31 atoms): 7,847 s on 32 vCPUs (AMD EPYC).", "ωB97X-D3(BJ) relaxation of a complex, its vibrations, and single points in four functionals, in PySCF, 2 runs (31 atoms): 10,992 to 14,956 s each on 32 vCPUs (AMD EPYC)."]}